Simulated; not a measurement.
{"subject": "Diffusion of Cl in place of Si, with one Si vacancy, along the Σ5 (210)[001] symmetric tilt boundary of NiSi2 (fluorite)", "series": ["Vacancies, alone or with a guest, diffusing along the Σ5 (210)[001] symmetric tilt boundary of NiSi2 (fluorite), in which the moving element changes", "Diffusion of Cl in place of Si, with one Si vacancy, along grain boundaries of NiSi2 (fluorite), in which the boundary changes"], "method": "Plane-wave PAW r²SCAN, at a cutoff of 480 eV, with no spin–orbit coupling, zero-point energy, tunnelling or entropy. The periodic cell has 252 sites and one defect, 10.8 Å from its images. Its size is fixed, as are the atoms at its second boundary, 12.9 Å away. The perfect crystal's cell has 96 sites, and meshes that are about as dense. A learned potential proposed the defect's forms and the hops between them, some of several atoms at once, within about 4.5 Å of the boundary. An optimiser of ours then relaxed on r²SCAN's forces the forms that might be lowest, and the forms and saddles of the lowest routes, aiming at 0.03 eV/Å, on 3 k-points and with a Gaussian smearing of 0.25 eV. Those runs had no spin. It passed by those of the host's hops that the potential, corrected by the case's DFT results, put about 0.3 eV or more under their route's top. Hops in which atoms pass from site to site in a ring round the cell, or that take an antisite about half its width from the rest of the defect, were left out. Each relaxed hop was traced from end to end, in steps that move no atom by more than about 1 Å, so a short one may have no points but its ends and its top. No frequencies were calculated. Each energy is a single point on 19 k-points, with a search for lower electronic states, extrapolated from a smearing of 0.15 eV. There the program solves a few k-points and interpolates to the rest, and the search's trials take a coarser mesh. The other methods are such single points on r²SCAN's deciding structures, on 19 k-points, scaled to their own volume of NiSi2: PBEsol (390 eV, lengths × 1.0007) and RPBE (390 eV, lengths × 1.0174). Lengths, charges and moments are r²SCAN's. A route is a chain of hops that carries Cl on without end, at least partly along the named direction, and its migration barrier is its highest point over that defect's lowest form. A guest and its vacancy or extra atom travel together, within about half the cell's width, so routes on which they part are left out. Of the host's atoms only Si was sent from site to site, so forms and routes with antisites weren't sought, though any that turned up count. They could raise or lower the barrier. Each migration barrier counts from the lowest state in its own cell, so where the boundary binds the mover it can have a higher one than the crystal and still carry more.", "known_errors": "In random cases without a gap, a second search, twice as hard and on another potential, changed the easiest direction's value by 0.03 eV on average (2% of the mean value), and by over 0.1 eV in 4 of 32, and the other direction's by 0.02 eV on average (1% of the mean value), and by over 0.1 eV in 3 of 32. In tests, mostly of metals' grain boundaries, a new search in a cell of about twice the area changed the easiest direction's value by 0.15 eV on average (8% of the mean value), and by over 0.1 eV in 7 of 12, and the other direction's by 0.13 eV on average (6% of the mean value), and by over 0.1 eV in 3 of 11. One ordered boundary or interface at 0 K isn't a real one, which is more disordered and has many routes. ", "lab_check": "Too few measurements could be compared to pass or fail our migration barriers in conducting compounds. The mean error of r²SCAN was 1.56 eV for 3 loosely measured activation energies of guests in films of TiN (205% of their size, with all of ours too high). Such measurements disagree widely, and a film may have open gaps between its grains.", "clean_boundary": {"method": "r²SCAN", "crystal": "fluorite", "sigma": 5, "disorientation_deg": 36.87, "energy_J_m2": 0.953, "excess_volume_A": 0.22, "roomiest_hole_radius_A": 2.45, "roomiest_hole_radius_in_the_bulk_A": 2.33, "repeat_in_coincidence_cells": 2, "found_by": "A search of 6,243 trials on interatomic potentials, ranked by the learned PET-MAD, varied the grains' slide, the boundary's number of atoms and its repeat, at the crystal's composition. r²SCAN relaxed the lowest candidates, and this is the lowest of those that ended soundly, or the simplest that ties with it. Another form lies within 3% of its energy.", "parted_faces": "That work of separation is to the faces that its cut leaves. "}, "in_the_perfect_crystal": [{"defect": "Cl in place of Si, with one Si vacancy", "searched": {"PET-MAD": {"starts": 109, "forms": 14, "paths": 148}, "r²SCAN": {"forms": 3, "paths": 3, "further_tops_looked_at": 4}}, "forms": [{"form": "A", "Cl": {"neighbours_A": {"Ni": [2.17, 2.17]}, "next_atom_beyond_those_A": 2.88, "Voronoi_volume_A3": 18.4, "from_the_nearest_Si_site_A": 1.33, "Bader_charge_e": -0.6}, "emptiest_Si_site_before_it_was_emptied": {"neighbours_A": {"Ni": [2.33, 2.33, 2.33, 2.33], "Si": [2.69, 2.69, 2.69, 2.69, 2.69, 2.69]}, "next_atom_beyond_those_A": 3.81, "Voronoi_volume_A3": 14.0}, "nearest_atom_to_that_site_now_A": 1.42, "Cl_to_that_A": 1.42, "over_the_lowest_form_eV": {"r²SCAN": 0.0}}, {"form": "B", "Cl": {"neighbours_A": {"Si": [2.16], "Ni": [2.2, 2.25]}, "next_atom_beyond_those_A": 2.79, "Voronoi_volume_A3": 16.4, "from_the_nearest_Si_site_A": 1.03, "Bader_charge_e": -0.75}, "emptiest_Si_site_before_it_was_emptied": {"neighbours_A": {"Ni": [2.33, 2.33, 2.33, 2.33], "Si": [2.69, 2.69, 2.69, 2.69, 2.69, 2.69]}, "next_atom_beyond_those_A": 3.81, "Voronoi_volume_A3": 14.0}, "nearest_atom_to_that_site_now_A": 2.16, "Cl_to_that_A": 3.05, "over_the_lowest_form_eV": {"r²SCAN": 1.45}}], "main_hops": [{"hop": 1, "between_forms": ["B", "B"], "atoms_that_move_A": [["Cl", 1.16]], "Cl_at_the_top": {"neighbours_A": {"Ni": [2.22, 2.23], "Si": [2.25]}, "next_atom_beyond_those_A": 2.69, "Voronoi_volume_A3": 16.0, "Bader_charge_e": -0.73}, "top_over_its_two_ends_eV": {"r²SCAN": [0.04, 0.04]}, "top_over_the_lowest_form_eV": {"r²SCAN": 1.49}}, {"hop": 2, "between_forms": ["A", "B"], "atoms_that_move_A": [["Si", 2.17]], "Si_at_the_top": {"neighbours_A": {"Ni": [2.15, 2.21], "Cl": [2.28]}, "next_atom_beyond_those_A": 2.75, "Voronoi_volume_A3": 15.7, "Bader_charge_e": 0.81}, "top_over_its_two_ends_eV": {"r²SCAN": [1.8, 0.35]}, "top_over_the_lowest_form_eV": {"r²SCAN": 1.8}}], "lowest_route_in_any_direction": {"hops_in_a_repeat": 14, "repeat_A": 5.39, "highest_hop": 2, "migration_barrier_eV": {"r²SCAN": 1.8, "PBEsol": 1.6, "RPBE": 1.55}}}], "at_the_boundary": [{"defect": "Cl in place of Si, with one Si vacancy", "searched": {"PET-MAD": {"starts": 677, "forms": 339, "paths": 405}, "r²SCAN": {"forms": 59, "paths": 37, "further_tops_looked_at": 18}}, "forms": [{"form": "A", "Cl": {"height_A": 0.98, "neighbours_A": {"Ni": [2.29, 2.36]}, "next_atom_beyond_those_A": 2.97, "Voronoi_volume_A3": 21.2, "from_the_nearest_Si_site_A": 0.96, "Bader_charge_e": -0.59}, "emptiest_Si_site_before_it_was_emptied": {"height_A": 2.36, "neighbours_A": {"Ni": [2.32, 2.33, 2.35, 2.5], "Si": [2.53, 2.58, 2.65, 2.73, 2.77, 2.81]}, "next_atom_beyond_those_A": 3.65, "Voronoi_volume_A3": 14.1}, "nearest_atom_to_that_site_now_A": 2.04, "Cl_to_that_A": 2.04, "host_atoms_well_off_their_sites": 1, "over_the_lowest_form_eV": {"r²SCAN": 0.0}}, {"form": "B", "Cl": {"height_A": 0.3, "neighbours_A": {"Si": [2.11], "Ni": [2.26]}, "next_atom_beyond_those_A": 2.96, "Voronoi_volume_A3": 19.3, "from_the_nearest_Si_site_A": 1.33, "Bader_charge_e": -0.79}, "emptiest_Si_site_before_it_was_emptied": {"height_A": 1.02, "neighbours_A": {"Ni": [2.29, 2.31, 2.47], "Si": [2.35, 2.47, 2.63, 2.66]}, "next_atom_beyond_those_A": 3.04, "Voronoi_volume_A3": 15.1}, "nearest_atom_to_that_site_now_A": 2.26, "Cl_to_that_A": 2.89, "host_atoms_well_off_their_sites": 1, "over_the_lowest_form_eV": {"r²SCAN": 0.92}}, {"form": "C", "Cl": {"height_A": 0.35, "neighbours_A": {"Si": [2.13], "Ni": [2.39, 2.43]}, "next_atom_beyond_those_A": 2.97, "Voronoi_volume_A3": 18.3, "from_the_nearest_Si_site_A": 1.64, "Bader_charge_e": -0.78}, "emptiest_Si_site_before_it_was_emptied": {"height_A": 1.02, "neighbours_A": {"Ni": [2.29, 2.31, 2.47], "Si": [2.35, 2.47, 2.63, 2.66]}, "next_atom_beyond_those_A": 3.04, "Voronoi_volume_A3": 15.1}, "nearest_atom_to_that_site_now_A": 2.21, "Cl_to_that_A": 2.21, "host_atoms_well_off_their_sites": 2, "over_the_lowest_form_eV": {"r²SCAN": 1.21}}], "main_hops": [{"hop": 1, "between_forms": ["one that isn't listed", "one that isn't listed"], "atoms_that_move_A": [["Si", 1.96], ["Cl", 0.85]], "Cl_at_the_top": {"height_A": 0.57, "neighbours_A": {"Si": [2.19], "Ni": [2.25, 2.41]}, "next_atom_beyond_those_A": 2.98, "Voronoi_volume_A3": 18.1, "Bader_charge_e": -0.76}, "top_over_the_lowest_form_eV": {"r²SCAN": 1.75}}, {"hop": 2, "between_forms": ["C", "B"], "atoms_that_move_A": [["Si", 1.52], ["Cl", 1.04]], "Cl_at_the_top": {"height_A": 0.62, "neighbours_A": {"Si": [2.16], "Ni": [2.26, 2.46]}, "next_atom_beyond_those_A": 2.92, "Voronoi_volume_A3": 18.1, "Bader_charge_e": -0.77}, "top_over_its_two_ends_eV": {"r²SCAN": [0.62, 0.92]}, "top_over_the_lowest_form_eV": {"r²SCAN": 1.84}}], "lowest_route_along_[001]": {"hops_in_a_repeat": 20, "repeat_A": {"[001]": 2.69, "[1-20]": 6.02}, "highest_hop": 2, "migration_barrier_eV": {"r²SCAN": 1.84, "PBEsol": 1.6, "RPBE": 1.53}}, "lowest_route_along_[1-20]": {"hops_in_a_repeat": 20, "repeat_A": {"[001]": 2.69, "[1-20]": 6.02}, "highest_hop": 2, "migration_barrier_eV": {"r²SCAN": 1.84, "PBEsol": 1.6, "RPBE": 1.53}}}], "result": {"in the perfect crystal": {"migration_barrier_eV": {"r²SCAN": 1.8, "PBEsol": 1.6, "RPBE": 1.55}}, "along [001]": {"migration_barrier_eV": {"r²SCAN": 1.84, "PBEsol": 1.6, "RPBE": 1.53}}, "along [1-20]": {"migration_barrier_eV": {"r²SCAN": 1.84, "PBEsol": 1.6, "RPBE": 1.53}}, "segregation_energy_eV_negative_if_bound": {"r²SCAN": -1.28, "PBEsol": -1.21, "RPBE": -1.28}, "easiest_top_over_the_lowest_state_in_the_perfect_crystal_eV": {"r²SCAN": 0.56, "PBEsol": 0.38, "RPBE": 0.25}, "easiest_direction_less_the_perfect_crystal_eV": {"r²SCAN": 0.04, "PBEsol": -0.01, "RPBE": -0.02}, "agreement": "In r²SCAN, PBEsol and RPBE the difference is within 0.05 eV of zero.", "with_the_segregation_energy_counted": {"about": "That difference plus the segregation energy is the change in the activation energy of the flux that this defect carries, while it's dilute and in equilibrium with the perfect crystal. A strongly bound one soon fills its sites, and then gains less. Another defect may carry more.", "easiest_direction_less_the_perfect_crystal_eV": {"r²SCAN": -1.24, "PBEsol": -1.22, "RPBE": -1.3}, "agreement": "The methods agree on the sign. In r²SCAN, PBEsol and RPBE that flux has a lower activation energy along the boundary. They span 0.08 eV, or 6% of the largest."}, "log10_rates": {"about": "The common logarithm of (kT/h) exp(−E/kT), per second, with that migration barrier as E. The prefactor is assumed, and entropies and correlation are left out, so it may be off by a few powers of ten. It's for a defect that is already there.", "at_100_C": {"easiest direction": {"r²SCAN": -12.0, "PBEsol": -8.7, "RPBE": -7.8, "spread": 4.2}, "perfect crystal": {"r²SCAN": -11.4, "PBEsol": -8.7, "RPBE": -8.0, "spread": 3.4}}, "at_400_C": {"easiest direction": {"r²SCAN": -0.6, "PBEsol": 1.2, "RPBE": 1.7, "spread": 2.3}, "perfect crystal": {"r²SCAN": -0.3, "PBEsol": 1.2, "RPBE": 1.5, "spread": 1.8}}}}, "structures": {"of": "Cl in place of Si, with one Si vacancy, at the boundary, relaxed in r²SCAN", "cell_A": [[10.7722, 0.0, 0.0], [5.3861, 12.0437, 0.0], [0.0, 0.0, 25.7388]], "boundary_at_z_A": 12.87, "symbols": "Ni Ni Ni Ni Ni Ni Ni Ni Ni Ni Ni Ni Ni Ni Si Si Si Si Si Si Si Si Si Si Si Si Si Si Si Si Si Si Si Si Si Si Si Si Si Si Si Si Ni Ni Ni Ni Ni Ni Ni Ni Ni Ni Ni Ni Ni Ni Ni Ni Ni Ni Ni Ni Ni Ni Ni Ni Ni Ni Ni Ni Ni Ni Ni Ni Ni Ni Ni Ni Ni Ni Ni Ni Ni Ni Ni Ni Ni Ni Ni Ni Ni Ni Ni Ni Ni Ni Ni Ni Ni Ni Ni Ni Ni Ni Ni Ni Ni Ni Ni Ni Ni Ni Si Si Si Si Si Si Si Si Si Si Si Si Si Si Si Si Si Si Si Si Si Si Si Si Si Si Si Si Si Si Si Si Si Si Si Si Si Si Si Si Si Si Si Si Si Si Si Si Si Si Si Si Si Si Si Si Si Si Si Si Si Si Si Si Si Si Si Si Si Si Si Si Si Si Si Si Si Si Si Si Si Si Si Si Si Si Si Si Si Si Si Si Si Si Si Si Si Si Si Si Si Si Si Si Si Si Si Si Si Si Si Si Si Si Si Si Si Si Si Si Si Si Si Si Si Si Si Si Si Si Si Si Si Si Si Si Si Si Cl", "lowest_form_A": [[2.7, 5.97, 0.09], [7.93, 6.08, 0.41], [4.0, 7.81, 1.36], [-0.06, 3.63, 1.92], [2.58, 9.78, 1.99], [2.78, 9.78, 24.13], [-0.1, 3.77, 24.14], [10.78, 11.99, 0.09], [16.01, 12.1, 0.41], [12.08, 13.83, 1.36], [8.02, 9.65, 1.92], [10.65, 15.8, 1.99], [10.86, 15.8, 24.13], [7.97, 9.79, 24.14], [1.38, 4.05, 0.1], [4.01, 4.06, 0.12], [-1.51, 4.12, 0.16], [4.1, 9.95, 0.28], [1.2, 1.73, 1.26], [6.46, 7.84, 1.29], [1.62, 7.74, 1.3], [3.99, 5.5, 23.76], [6.82, 5.53, 23.78], [1.36, 5.6, 23.8], [-1.44, 5.64, 23.81], [6.92, 7.82, 24.72], [3.88, 7.79, 24.83], [2.76, 2.06, 25.24], [9.46, 10.07, 0.1], [12.09, 10.08, 0.12], [6.57, 10.14, 0.16], [12.18, 15.97, 0.28], [9.27, 7.75, 1.26], [14.54, 13.86, 1.29], [9.7, 13.76, 1.3], [12.07, 11.52, 23.76], [14.9, 11.56, 23.78], [9.44, 11.62, 23.8], [6.64, 11.66, 23.81], [15.0, 13.84, 24.72], [11.96, 13.81, 24.83], [10.84, 8.08, 25.24], [0.0, 7.23, 3.02], [5.46, 7.24, 3.22], [2.66, 4.88, 4.15], [5.41, 10.86, 4.2], [2.68, 8.41, 5.49], [0.06, 2.39, 5.49], [0.01, 6.0, 6.65], [5.39, 5.98, 6.69], [5.4, 9.6, 7.78], [2.7, 3.62, 7.77], [0.03, 1.12, 9.01], [2.7, 7.15, 9.1], [-0.0, 4.77, 10.25], [5.41, 4.75, 10.27], [2.64, 2.29, 11.24], [5.45, 8.3, 11.31], [2.68, 5.98, 12.96], [-2.5, 5.93, 13.12], [1.36, 4.16, 14.24], [5.48, 8.34, 14.81], [2.85, 2.21, 14.87], [5.34, 4.82, 15.9], [-0.09, 4.78, 16.08], [2.71, 7.14, 17.02], [0.02, 1.19, 17.13], [2.7, 3.63, 18.37], [5.33, 9.64, 18.38], [5.36, 6.05, 19.51], [-0.0, 6.06, 19.55], [-0.03, 2.44, 20.65], [2.68, 8.44, 20.63], [5.37, 10.94, 21.9], [2.68, 4.9, 21.95], [5.38, 7.29, 23.11], [-0.04, 7.33, 23.14], [8.09, 13.26, 3.01], [13.54, 13.27, 3.21], [10.73, 10.89, 4.14], [13.48, 16.89, 4.2], [10.76, 14.44, 5.48], [8.13, 8.4, 5.51], [8.1, 12.02, 6.64], [13.47, 12.01, 6.64], [13.49, 15.62, 7.76], [10.78, 9.62, 7.76], [8.1, 7.13, 9.09], [10.78, 13.19, 9.05], [8.08, 10.76, 10.22], [13.45, 10.79, 10.17], [10.77, 8.38, 11.31], [13.56, 14.3, 11.26], [10.76, 12.04, 12.78], [5.56, 12.17, 12.91], [9.4, 10.25, 14.24], [13.39, 14.54, 14.81], [10.86, 8.24, 14.84], [13.36, 10.79, 15.88], [8.03, 10.82, 16.12], [10.77, 13.2, 17.09], [8.06, 7.17, 17.07], [10.79, 9.64, 18.35], [13.4, 15.68, 18.39], [13.45, 12.06, 19.51], [8.08, 12.08, 19.58], [8.06, 8.46, 20.63], [10.76, 14.46, 20.66], [13.46, 16.96, 21.91], [10.76, 10.91, 21.96], [13.46, 13.31, 23.11], [8.04, 13.35, 23.14], [3.98, 5.64, 2.29], [1.36, 5.45, 2.31], [-1.4, 5.47, 2.36], [6.72, 5.48, 2.42], [4.02, 9.02, 3.6], [1.34, 3.02, 3.64], [4.0, 3.04, 3.69], [-1.32, 3.02, 3.73], [1.32, 6.64, 4.83], [-1.32, 6.62, 4.84], [4.04, 6.61, 4.88], [6.76, 6.61, 4.91], [4.03, 4.24, 5.99], [4.05, 10.21, 5.99], [1.37, 4.24, 6.0], [-1.32, 4.21, 6.01], [6.75, 7.77, 7.28], [1.38, 1.78, 7.25], [4.04, 7.79, 7.3], [1.37, 7.78, 7.28], [-1.33, 5.37, 8.44], [1.35, 5.39, 8.45], [6.74, 5.35, 8.48], [4.07, 5.37, 8.51], [6.73, 8.94, 9.57], [1.34, 2.99, 9.56], [4.05, 8.99, 9.68], [1.37, 8.99, 9.57], [1.41, 6.55, 10.94], [-1.38, 6.55, 10.96], [4.03, 6.47, 11.0], [6.81, 6.42, 10.99], [-1.49, 4.17, 11.86], [1.47, 4.21, 11.96], [1.37, 10.24, 11.93], [3.95, 8.06, 13.05], [1.54, 8.08, 13.08], [6.89, 7.93, 13.05], [1.37, 2.05, 13.16], [-1.18, 4.17, 14.22], [3.76, 4.26, 14.2], [1.4, 6.36, 15.16], [4.0, 6.6, 15.15], [6.79, 6.54, 15.23], [-1.36, 6.54, 15.28], [1.35, 2.98, 16.45], [4.04, 9.03, 16.48], [1.38, 8.97, 16.55], [6.7, 9.02, 16.6], [4.04, 5.4, 17.72], [6.69, 5.42, 17.71], [1.33, 5.41, 17.74], [-1.38, 5.4, 17.77], [1.36, 7.8, 18.85], [1.34, 1.82, 18.89], [4.01, 7.82, 18.84], [6.71, 7.83, 18.87], [-1.36, 4.27, 20.12], [4.02, 10.28, 20.11], [1.34, 4.26, 20.15], [4.02, 4.25, 20.16], [6.71, 6.68, 21.3], [4.03, 6.66, 21.3], [-1.34, 6.71, 21.34], [1.31, 6.69, 21.36], [-1.38, 3.09, 22.42], [4.04, 9.08, 22.42], [1.31, 3.08, 22.51], [4.04, 3.05, 22.52], [12.06, 11.66, 2.29], [9.44, 11.47, 2.3], [6.68, 11.5, 2.36], [14.8, 11.5, 2.42], [12.1, 15.04, 3.59], [9.41, 9.03, 3.65], [12.09, 9.05, 3.69], [6.76, 9.04, 3.74], [9.41, 12.66, 4.83], [6.77, 12.64, 4.83], [12.11, 12.64, 4.86], [14.85, 12.63, 4.88], [12.11, 10.25, 5.98], [12.12, 16.24, 6.0], [9.44, 10.25, 5.99], [6.75, 10.23, 6.02], [14.83, 13.79, 7.23], [9.44, 7.78, 7.28], [12.12, 13.81, 7.26], [9.43, 13.83, 7.27], [6.75, 11.38, 8.43], [9.43, 11.4, 8.43], [14.81, 11.38, 8.44], [12.13, 11.4, 8.42], [14.84, 14.97, 9.54], [9.43, 8.98, 9.57], [12.14, 15.02, 9.64], [9.43, 15.04, 9.62], [9.44, 12.58, 10.84], [6.69, 12.56, 10.87], [12.12, 12.56, 10.85], [14.89, 12.46, 10.88], [6.53, 10.26, 11.87], [9.48, 10.26, 11.97], [10.66, 16.0, 12.36], [12.08, 14.0, 12.99], [9.47, 13.97, 12.99], [14.85, 13.99, 13.12], [9.32, 8.09, 13.15], [12.22, 16.38, 14.11], [6.95, 10.25, 14.21], [11.69, 10.36, 14.32], [9.52, 12.39, 15.2], [12.16, 12.68, 15.32], [6.66, 12.57, 15.3], [9.44, 9.03, 16.48], [12.08, 15.07, 16.56], [9.44, 15.03, 16.59], [14.77, 14.96, 16.58], [12.15, 11.44, 17.7], [14.78, 11.46, 17.61], [9.42, 11.45, 17.78], [6.69, 11.46, 17.78], [9.41, 13.84, 18.89], [9.42, 7.84, 18.86], [12.1, 13.83, 18.89], [14.79, 13.84, 18.87], [6.71, 10.29, 20.12], [12.08, 16.3, 20.14], [9.44, 10.27, 20.15], [12.1, 10.26, 20.16], [14.79, 12.69, 21.29], [12.11, 12.68, 21.31], [6.73, 12.73, 21.34], [9.4, 12.71, 21.38], [6.7, 9.12, 22.41], [12.13, 15.1, 22.43], [9.38, 9.1, 22.51], [12.13, 9.07, 22.5], [3.76, 11.12, 13.85]], "top_of_the_easiest_route_A": [[2.7, 5.97, 0.09], [7.93, 6.08, 0.41], [4.0, 7.81, 1.36], [-0.06, 3.63, 1.92], [2.58, 9.78, 1.99], [2.78, 9.78, 24.13], [-0.1, 3.77, 24.14], [10.78, 11.99, 0.09], [16.01, 12.1, 0.41], [12.08, 13.83, 1.36], [8.02, 9.65, 1.92], [10.65, 15.8, 1.99], [10.86, 15.8, 24.13], [7.97, 9.79, 24.14], [1.38, 4.05, 0.1], [4.01, 4.06, 0.12], [-1.51, 4.12, 0.16], [4.1, 9.95, 0.28], [1.2, 1.73, 1.26], [6.46, 7.84, 1.29], [1.62, 7.74, 1.3], [3.99, 5.5, 23.76], [6.82, 5.53, 23.78], [1.36, 5.6, 23.8], [-1.44, 5.64, 23.81], [6.92, 7.82, 24.72], [3.88, 7.79, 24.83], [2.76, 2.06, 25.24], [9.46, 10.07, 0.1], [12.09, 10.08, 0.12], [6.57, 10.14, 0.16], [12.18, 15.97, 0.28], [9.27, 7.75, 1.26], [14.54, 13.86, 1.29], [9.7, 13.76, 1.3], [12.07, 11.52, 23.76], [14.9, 11.56, 23.78], [9.44, 11.62, 23.8], [6.64, 11.66, 23.81], [15.0, 13.84, 24.72], [11.96, 13.81, 24.83], [10.84, 8.08, 25.24], [0.01, 7.24, 3.01], [5.45, 7.25, 3.2], [2.65, 4.87, 4.14], [5.39, 10.86, 4.2], [2.67, 8.42, 5.48], [0.04, 2.38, 5.51], [0.02, 6.0, 6.62], [5.38, 5.99, 6.62], [5.41, 9.6, 7.75], [2.68, 3.58, 7.74], [-0.01, 1.11, 9.1], [2.7, 7.18, 9.06], [0.04, 4.79, 10.19], [5.33, 4.77, 10.1], [2.66, 2.33, 11.29], [5.5, 8.3, 11.28], [2.79, 5.98, 12.94], [-2.48, 5.91, 13.46], [1.33, 4.22, 14.23], [5.45, 8.4, 14.79], [2.77, 2.24, 14.88], [5.34, 4.77, 15.9], [-0.01, 4.79, 16.16], [2.74, 7.16, 17.03], [-0.01, 1.14, 17.09], [2.71, 3.6, 18.4], [5.34, 9.64, 18.38], [5.37, 6.03, 19.5], [0.01, 6.07, 19.57], [-0.02, 2.43, 20.64], [2.68, 8.43, 20.64], [5.38, 10.94, 21.9], [2.68, 4.9, 21.96], [5.38, 7.29, 23.11], [-0.04, 7.33, 23.14], [8.08, 13.25, 3.01], [13.54, 13.26, 3.22], [10.73, 10.9, 4.15], [13.49, 16.89, 4.19], [10.76, 14.43, 5.47], [8.14, 8.42, 5.47], [8.06, 12.02, 6.63], [13.46, 12.01, 6.69], [13.48, 15.62, 7.76], [10.78, 9.65, 7.77], [8.11, 7.17, 8.95], [10.75, 13.15, 9.04], [8.08, 10.79, 10.24], [13.49, 10.75, 10.27], [10.65, 8.28, 11.26], [13.52, 14.3, 11.3], [10.7, 12.09, 12.94], [5.53, 12.02, 13.22], [9.46, 10.21, 14.24], [13.57, 14.39, 14.91], [10.9, 8.23, 14.83], [13.46, 10.79, 15.88], [8.02, 10.79, 16.09], [10.8, 13.16, 17.03], [8.06, 7.17, 17.08], [10.78, 9.63, 18.34], [13.43, 15.68, 18.42], [13.44, 12.05, 19.51], [8.09, 12.07, 19.56], [8.06, 8.46, 20.63], [10.77, 14.45, 20.66], [13.46, 16.97, 21.92], [10.76, 10.91, 21.95], [13.46, 13.31, 23.11], [8.04, 13.35, 23.14], [3.98, 5.64, 2.28], [1.36, 5.45, 2.3], [-1.4, 5.47, 2.35], [6.72, 5.48, 2.42], [4.02, 9.02, 3.59], [1.33, 3.01, 3.65], [4.0, 3.03, 3.68], [-1.33, 3.02, 3.74], [1.33, 6.64, 4.82], [-1.31, 6.62, 4.82], [4.02, 6.62, 4.85], [6.78, 6.61, 4.87], [4.02, 4.22, 5.97], [4.04, 10.23, 6.0], [1.35, 4.23, 5.98], [-1.33, 4.21, 6.01], [6.74, 7.78, 7.2], [1.34, 1.75, 7.28], [4.04, 7.8, 7.26], [1.35, 7.81, 7.28], [-1.32, 5.37, 8.45], [1.36, 5.39, 8.41], [6.74, 5.35, 8.4], [4.01, 5.38, 8.37], [6.77, 8.97, 9.53], [1.32, 2.98, 9.57], [4.08, 9.01, 9.63], [1.32, 9.02, 9.64], [1.35, 6.57, 10.85], [-1.45, 6.39, 11.02], [4.05, 6.56, 10.85], [6.79, 6.53, 10.72], [1.39, 4.27, 11.97], [2.61, 9.97, 12.37], [4.01, 7.99, 12.98], [1.4, 7.93, 12.97], [6.91, 7.84, 13.04], [1.27, 2.08, 13.16], [4.2, 10.31, 14.12], [3.82, 4.2, 14.26], [1.42, 6.37, 15.17], [4.04, 6.59, 15.2], [6.79, 6.47, 15.21], [-1.31, 6.52, 15.34], [1.36, 2.99, 16.51], [4.06, 9.02, 16.52], [1.38, 8.98, 16.55], [6.72, 8.99, 16.6], [4.04, 5.38, 17.72], [6.71, 5.4, 17.7], [1.38, 5.42, 17.8], [-1.36, 5.43, 17.8], [1.37, 7.81, 18.86], [1.34, 1.8, 18.89], [4.02, 7.81, 18.87], [6.72, 7.82, 18.88], [-1.35, 4.28, 20.15], [4.02, 10.27, 20.14], [1.35, 4.25, 20.16], [4.03, 4.23, 20.18], [6.71, 6.67, 21.3], [4.04, 6.65, 21.3], [-1.34, 6.72, 21.35], [1.32, 6.7, 21.38], [-1.38, 3.09, 22.42], [4.05, 9.07, 22.43], [1.31, 3.08, 22.52], [4.04, 3.04, 22.52], [12.06, 11.66, 2.29], [9.44, 11.47, 2.31], [6.67, 11.49, 2.36], [14.79, 11.5, 2.42], [12.1, 15.04, 3.59], [9.43, 9.04, 3.63], [12.08, 9.06, 3.69], [6.75, 9.05, 3.72], [9.4, 12.66, 4.83], [6.75, 12.64, 4.83], [12.12, 12.63, 4.88], [14.84, 12.63, 4.92], [12.1, 10.26, 6.0], [12.13, 16.23, 5.98], [9.44, 10.26, 6.0], [6.75, 10.22, 6.0], [14.83, 13.8, 7.3], [9.47, 7.8, 7.23], [12.11, 13.8, 7.26], [9.43, 13.79, 7.24], [6.74, 11.4, 8.44], [9.4, 11.4, 8.43], [14.8, 11.36, 8.48], [12.14, 11.39, 8.53], [14.83, 15.03, 9.65], [9.42, 8.99, 9.56], [12.12, 14.94, 9.58], [9.43, 14.99, 9.54], [9.49, 12.58, 10.91], [6.67, 12.58, 10.95], [12.08, 12.52, 11.01], [14.83, 12.48, 10.98], [6.56, 10.27, 11.87], [9.56, 10.27, 11.97], [9.33, 16.24, 11.82], [11.95, 15.79, 14.3], [9.57, 14.05, 13.09], [14.91, 13.94, 13.07], [9.35, 8.06, 13.14], [15.11, 16.23, 14.19], [7.0, 10.18, 14.16], [11.83, 10.34, 14.15], [9.49, 12.4, 15.14], [12.08, 12.65, 15.07], [14.88, 12.56, 15.23], [6.73, 12.55, 15.3], [9.45, 9.01, 16.44], [12.16, 14.99, 16.64], [9.43, 14.98, 16.61], [14.84, 15.04, 16.63], [12.14, 11.41, 17.67], [14.77, 11.42, 17.7], [9.43, 11.43, 17.75], [6.72, 11.43, 17.78], [9.45, 13.81, 18.88], [9.42, 7.84, 18.87], [12.1, 13.81, 18.9], [14.8, 13.83, 18.89], [6.72, 10.29, 20.12], [12.1, 16.3, 20.16], [9.44, 10.27, 20.14], [12.1, 10.26, 20.15], [14.78, 12.69, 21.3], [12.12, 12.67, 21.32], [6.74, 12.73, 21.34], [9.4, 12.7, 21.38], [6.71, 9.11, 22.41], [12.13, 15.1, 22.44], [9.38, 9.1, 22.51], [12.12, 9.07, 22.51], [-3.59, 4.07, 12.25]]}, "run_times": ["search for forms and paths on the learned potential PET-MAD, 5 runs (251 atoms): 80 to 21,797 s each on 16 vCPUs (AMD EPYC, AMD EPYC 9755).", "r²SCAN relaxations of forms, paths and saddles in the DFT code, 33 runs (251 atoms): 10 to 252 s each on one H100.", "force constants on the learned potential PET-MAD, from which DFT's optimiser starts, 22 runs (251 atoms): 89 to 1,046 s each on 8 vCPUs (AMD EPYC, AMD EPYC 9755, Intel Xeon).", "search for forms and paths on the learned potential PET-MAD, 30 runs (95 to 251 atoms): 4 to 2,063 s each on 8 vCPUs (AMD EPYC, AMD EPYC 9755, Intel Xeon).", "r²SCAN single point, with a search for lower electronic states, in the DFT code, 5 runs (251 atoms): 57 to 75 s each on one H100.", "PBEsol stresses of the perfect crystal, for its lattice, in the DFT code (3 atoms): 6 s on 16 vCPUs (AMD EPYC).", "PBEsol single point, with a search for lower electronic states, in the DFT code, 3 runs (251 to 252 atoms): 33 to 38 s each on one H100.", "RPBE stresses of the perfect crystal, for its lattice, in the DFT code (3 atoms): 6 s on 16 vCPUs (AMD EPYC).", "RPBE single point, with a search for lower electronic states, in the DFT code, 3 runs (251 to 252 atoms): 32 to 35 s each on one H100.", "r²SCAN single point, with a search for lower electronic states, in the DFT code (252 atoms): 59 s on one H200.", "r²SCAN relaxations of forms, paths and saddles in the DFT code, 7 runs (95 atoms): 44 to 487 s each on 8 vCPUs (AMD EPYC, AMD EPYC 9755).", "r²SCAN single point, with a search for lower electronic states, in the DFT code, 5 runs (95 to 96 atoms): 432 to 488 s each on 8 vCPUs (AMD EPYC, AMD EPYC 9755).", "PBEsol single point, with a search for lower electronic states, in the DFT code, 3 runs (95 to 96 atoms): 179 to 218 s each on 8 vCPUs (AMD EPYC, AMD EPYC 9755).", "RPBE single point, with a search for lower electronic states, in the DFT code, 3 runs (95 to 96 atoms): 232 to 262 s each on 8 vCPUs (AMD EPYC, AMD EPYC 9755)."]}